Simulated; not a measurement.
{"reaction": "MoOCl3 + AlH3 → MoH(O)Cl2 + AlH2Cl", "what": "Exchange of ligands in the gas: Cl on Mo changes places with H on the Al of AlH3.", "about": "One reaction of two uncharged molecules in the gas. The first is a precursor for atomic layer or chemical vapour deposition, a fragment of one or the product of its earlier exchanges, and the other a co-reactant, etchant, by-product or radical that it may meet. Such reactions run where doses overlap, and are only analogues of those on a surface. The reaction was listed by rule, so the same pair may react faster in another way, and its molecules may never have been made. Each is taken as a monomer, though some, such as BH3 and many of Al's, dimerise. Formulas show which atoms are joined, and no multiple bonds.", "method": {"program": "PySCF 2.15.1, in Gaussian basis sets with density fitting. Elements beyond Kr have scalar-relativistic core potentials, and lighter ones no relativity.", "search": "The learned potential OrbMol-v2 searched each molecule's shapes, conformers and spins. It sought the path from random guesses with the bonds half made, and by drawing the free molecules together, and followed each saddle down on both sides. Isomers of one complex are taken to interconvert freely.", "structures": "The lowest few forms of each molecule and the lowest path's saddles were relaxed in ωB97X-D3(BJ), in def2-TZVP with def2-SVP on C and H. So were that path's intermediates, and the reactants' complex and the deepest one where the potential binds them by over 34 kJ/mol, in one whole spin. That functional also gave the harmonic vibrations (by finite differences), the dipoles, the Mayer bond orders and the Hirshfeld charges, whose free atoms are spherical, spin-restricted Hartree–Fock ones.", "energies": "Single points on those structures in def2-TZVPD, with no counterpoise correction. ωB97M-V is the main method, and each molecule has the spin that is lowest in it. Open shells are unrestricted, and so is a singlet saddle, pair's complex or molecule with a partly filled d shell, where ωB97X-D3(BJ) finds that lower. Those states were tested for stability only in that functional, from which the others start. The d⁰ molecules of Cr, Ru and Os were tested too, unless a doubt says otherwise, but are taken as open shells only where all four functionals prefer that by 8 kJ/mol or more, since exact exchange favours it. Other singlet molecules are restricted and untested. r²SCAN has no exact exchange, and usually puts barriers too low. Spin–orbit coupling is left out, but for the levels of free O, OH and halogen atoms, which are from separate first-order PBE0 runs in our DFT code.", "CCSD(T)": "On restricted Hartree–Fock orbitals with a frozen core, in def2-TZVPP, plus MP2's change on going to def2-QZVPP. It isn't extrapolated to a complete basis. Transition metals' outer s and p shells, and the d shells of Ga to Br and In to I, are correlated in these valence bases with no counterpoise correction, which overbinds their saddles and complexes (by up to 26 kJ/mol, or 39%, in a few tests in MP2).", "thermal_terms": "Ideal gases at 1 bar, of rigid rotors with unscaled harmonic vibrations, each in one conformer. The entropy of modes under about 100 cm⁻¹ is damped by Grimme's formula. All the methods share these terms.", "rates": "Transition-state theory from the free reactants over each saddle, with Eckart's tunnelling. That is in series with their meeting, as hard spheres 5 Å across, and with the products' parting, by detailed balance with such a meeting (or for a single product, with its falling apart at kT/h). They're forward rates, in the limit of high pressure, with any complex in a steady state. An error of 10 kJ/mol changes one eightfold at 300 °C. The shared entropies' error can be tenfold too, and isn't in the spread."}, "known_errors": ["Against measurements on small molecules, ωB97M-V missed three of our five marks. Its reaction enthalpies are off by 7 kJ/mol on average (8%) in 27 cases with no transition metal, which passed, and by 20 (24%) in 14 with one, which missed. Its 16 rates of abstraction are off threefold on average, which passed. Its 12 other rates are off twentyfold, and their changes between like cases by 106%, which missed. The worst are its only two of transition metals: Ti(NMe2)4 with NH3 is ten million times too slow, for no known reason, and Fe(CO)4 with H2, which changes spin, 20,000 times too fast. Its 20 activation energies are off by 7 kJ/mol (42%), which missed. In that order CCSD(T), which lacks that Ti case, is off by 6%, 16%, elevenfold, eightfold and 21%. Four more cases have no calculated rate. Nearly all the rates are of silanes and germanes, and none is of Mo, W, Ru, Rh or Ir, nor of an exchange between centres, a silylation, an addition to an oxo or a transfer of O.", "In 47 random cases with a rate, most of them small, a separate search from other random starts gave one over ten times higher in 1 (2%), by 300,000 times, and over ten times lower in 2.", "DFT refines only the potential's lowest saddle for a stage, unless that fails. "], "molecules": {"MoOCl3": {"spin": "doublet", "reacting_bonds": ["Mo–Cl 2.24 Å, order 1.09"], "charges_e": ["Mo +0.76"], "dipole_D": 0.93, "symmetry_number": 1}, "AlH3": {"spin": "singlet", "reacting_bonds": ["Al–H 1.59 Å, order 0.95"], "charges_e": ["Al +0.49"], "dipole_D": 0.0, "symmetry_number": 6}, "MoH(O)Cl2": {"spin": "doublet", "reacting_bonds": ["Mo–H 1.66 Å, order 0.95"], "charges_e": ["Mo +0.72"], "dipole_D": 0.4, "symmetry_number": 1}, "AlH2Cl": {"spin": "singlet", "reacting_bonds": ["Al–Cl 2.10 Å, order 1.18"], "charges_e": ["Al +0.52"], "dipole_D": 1.3, "symmetry_number": 2}}, "reaction_enthalpy_at_298_K_kJ_mol": {"ωB97M-V": -82.2, "PW6B95-D3(BJ)": -72.2, "PBE0-D3(BJ)": -72.9, "r²SCAN-D4": -68.8, "CCSD(T)": -80.0, "range": "13.4 kJ/mol, 18% of their mean size", "signs": "agree"}, "of_which_zero_point_kJ_mol": 5.1, "reaction_entropy_at_298_K_J_mol_K": 12.5, "ωB97M-V_reaction_free_energy_at_1_bar_kJ_mol": {"100 °C": -87.2, "200 °C": -89.0, "300 °C": -90.9, "400 °C": -92.8}, "paths": [{"whole_spin": "doublet", "tries": 64, "path": "The lowest found. A lower one may exist.", "stages": [{"no_barrier": "On the potential the free reactants can fall together into an intermediate with both the old and the new bonds with no barrier. ωB97X-D3(BJ) single points at 22 places on that approach, from -17 to -184 kJ/mol over those molecules in their lowest spins, show none over 4 kJ/mol, though one between two of them wouldn't show, and that functional and basis tend to bind more than ωB97M-V does."}, {"no_barrier": "On the potential the free products can fall together into an intermediate with both the old and the new bonds with no barrier. ωB97X-D3(BJ) single points at 17 places on that approach, from +1 to -112 kJ/mol over those molecules in their lowest spins, show none over 4 kJ/mol, though one between two of them wouldn't show, and that functional and basis tend to bind more than ωB97M-V does."}], "lowest_complexes_found": [{"what": "the products' complex", "enthalpy_over_the_free_reactants_at_298_K_kJ_mol": {"ωB97M-V": -211.4, "PW6B95-D3(BJ)": -203.0, "PBE0-D3(BJ)": -208.2, "r²SCAN-D4": -200.0, "range": "11.4 kJ/mol, 6% of their mean size", "signs": "agree"}, "entropy_at_298_K_J_mol_K": -154.5, "parting": ["Mo–Cl 4.30 Å, order 0.00", "Al–H 3.62 Å, order 0.00"], "forming": ["Mo–H 1.68 Å, order 0.94", "Al–Cl 2.09 Å, order 1.20"], "other_bonds_between_the_two": ["Mo–Al 2.92 Å, order 0.28", "Mo–H 1.79 Å, order 0.56", "Cl–Al 2.23 Å, order 0.73"], "charge_on_the_first_reactants_atoms_e": -0.09, "spin_on_them": 0.96}, {"what": "an intermediate with both the old and the new bonds", "enthalpy_over_the_free_reactants_at_298_K_kJ_mol": {"ωB97M-V": -149.9, "PW6B95-D3(BJ)": -151.0, "PBE0-D3(BJ)": -154.1, "r²SCAN-D4": -149.8, "range": "4.3 kJ/mol, 3% of their mean size", "signs": "agree"}, "entropy_at_298_K_J_mol_K": -157.8, "parting": ["Mo–Cl 2.44 Å, order 0.61", "Al–H 1.74 Å, order 0.38"], "forming": ["Mo–H 1.80 Å, order 0.55", "Al–Cl 2.25 Å, order 0.67"], "other_bonds_between_the_two": ["Mo–Al 2.96 Å, order 0.27"], "charge_on_the_first_reactants_atoms_e": 0.0, "spin_on_them": 0.98}, {"what": "the reactants' complex", "enthalpy_over_the_free_reactants_at_298_K_kJ_mol": {"ωB97M-V": -116.8, "PW6B95-D3(BJ)": -126.0, "PBE0-D3(BJ)": -126.8, "r²SCAN-D4": -130.5, "range": "13.7 kJ/mol, 11% of their mean size", "signs": "agree"}, "entropy_at_298_K_J_mol_K": -165.1, "parting": ["Mo–Cl 2.24 Å, order 1.13", "Al–H 1.75 Å, order 0.43"], "forming": ["Mo–H 1.87 Å, order 0.49", "Al–Cl 3.91 Å, order 0.00"], "other_bonds_between_the_two": ["Mo–Al 2.76 Å, order 0.26", "O–Al 1.90 Å, order 0.59"], "charge_on_the_first_reactants_atoms_e": -0.02, "spin_on_them": 0.99}]}], "rates": {"no_saddle": "The methods enter only by the reaction's free energy, so their agreement says nothing of the rate's error.", "°C": [100, 200, 300, 400], "log10_rate_constant_cm3_per_molecule_and_s": {"hard spheres": [-9.4, -9.3, -9.3, -9.2]}, "ωB97M-V_log10_chance_per_collision": [0.0, 0.0, 0.0, 0.0], "ωB97M-V_limited_at_300_°C_by": "the reactants' meeting, so this is only a ceiling, and the need to line up can make the real rate far lower"}, "doubts": ["Some of these results are doubtful; see the notes after them."], "notes_on_the_results": {"doubts": ["At 100 °C and 1 bar a complex's free energy in ωB97M-V is 66 kJ/mol under both the free reactants' and the products'. So once collisions have cooled it the pair can be held there, and the products may come far more slowly than this rate, which counts only free reactants."]}, "run_times": ["search over shapes, conformers and spins, with the learned potential OrbMol-v2, 4 runs (4 to 5 atoms): 13 to 16 s each on 4 vCPUs (AMD EPYC, Intel Xeon).", "ωB97X-D3(BJ) relaxations and vibrations, and single points in four functionals, in PySCF, 2 runs (5 atoms): 481 to 859 s each on 16 vCPUs (AMD EPYC).", "ωB97X-D3(BJ) relaxations and vibrations, and single points in four functionals, in PySCF, 2 runs (4 atoms): 15 to 25 s each on 4 vCPUs (AMD EPYC).", "search for a reaction's path, with the learned potential OrbMol-v2 (9 atoms): 120 s on 16 vCPUs (Intel Xeon).", "ωB97X-D3(BJ) single points along a path, in PySCF, 2 runs (9 atoms): 850 to 1,731 s each on 8 vCPUs (AMD EPYC).", "ωB97X-D3(BJ) relaxation of a complex, its vibrations, and single points in four functionals, in PySCF, 3 runs (9 atoms): 818 to 1,155 s each on 8 vCPUs (AMD EPYC).", "CCSD(T) in a triple-zeta basis, and MP2 in that and a quadruple-zeta one, in PySCF (5 atoms): 1,049 s on 16 vCPUs (AMD EPYC).", "CCSD(T) in a triple-zeta basis, and MP2 in that and a quadruple-zeta one, in PySCF, 2 runs (4 atoms): 7 to 17 s each on 4 vCPUs (AMD EPYC).", "CCSD(T) in a triple-zeta basis, and MP2 in that and a quadruple-zeta one, in PySCF (5 atoms): 585 s on 8 vCPUs (AMD EPYC)."]}